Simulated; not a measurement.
{"material": "F-43m CdTe(111)B on P2₁2₁2₁ BaSiO₃(001)", "family": "junctions of semiconductors and insulators", "design": {"substrate": "BaSiO3", "film": "CdTe", "fit": 1}, "method": "One abrupt interface between two stoichiometric slabs in vacuum, at 0 K, with the film strained to the substrate. Indices are on the axes of each space group's standard setting. Each crystal was relaxed beforehand in r²SCAN+rVV10 in VASP. The learned potential PET-MAD ranked its faces and endings, and with D3 chose the arrangement, and but for magnetic metals and some other magnets set the film's thinning and inner displacements and each slab's far face, which DFT holds as they are. r²SCAN+rVV10 in our DFT code (PAW, 480 eV, dipole correction) relaxed up to 6 Å on each side of the interface, and the same atoms of each slab alone, for up to three pairs of endings. The values are those of the pair with the highest work of separation less the cost of its two cuts, which is the potential's less what the bare slabs gain in DFT. Band edges are those of the unstrained bulk crystals in HSE06, plus any spin–orbit shift from r²SCAN in VASP, lined up by the atoms' potentials in each slab's middle, and followed to the interface along any field there.", "check_against_measurements": {"summary": "The valence offsets were compared with published measurements on 103 pairs, whatever face was measured, and the conduction offsets on 40, many of them derived from measured gaps. They were 0.91 and 0.93 eV off (root mean square). Half of the valence offsets were within 0.38 eV, but 19 missed by over 1 eV, and the worst by 3.9 eV. Sorted afterwards, those with a face that is said to be made neutral by a partly filled plane, or with a warning of a field, did no better than predicting no change, and those with a gap of over 6 eV were about 1.2 eV off. The work and the dipole are unchecked. About a fifth of the library was added after this comparison: most of its magnets, ordered alloys and semimetals, every crystal of over 24 atoms, and those with Pr, Nd or a noble gas.", "properties": {"valence offset": {"bar": "missed, with a mean error in a change of 0.92 eV, against a bar of 0.35 and 1.76 for predicting no change", "least_change_taken_as_resolved": "0.95 eV"}, "conduction offset": {"bar": "missed, with a mean error in a change of 0.70 eV, against a bar of 0.35 and 1.42 for predicting no change", "least_change_taken_as_resolved": "0.95 eV"}}}, "known_limit": "Our DFT code often warns that a k-mesh, which is shifted off Γ, lacks the crystal's symmetry. For 107 bulk crystals with that warning, the HSE06 gaps were within 0.1 eV of VASP's. Its effect on the slabs is untested.", "warnings": ["Nothing tests how far the two crystals would react in time, or whether this interface could be grown. Other faces, endings or oxygen contents can give very different values."], "caution": "Some of these results are doubtful; see the notes after them.", "substrate": {"formula": "BaSiO3", "space_group": "P2_12_12_1", "lattice_lengths_A": [4.569, 5.577, 12.419], "face": "(001)", "cells_in_the_ending": 1, "outer_planes_before_relaxing": "O, Ba at 0.3 Å, SiO at 1.0 Å, O at 1.5 Å", "on_the_relaxed_bare_face": "each element's outermost atom lies at a depth of 0.0 Å for O, 0.3 Å for Ba and 1.1 Å for Si", "hse06_gap_eV": 6.46, "r2scan_rvv10_gap_without_spin_orbit_coupling_eV": 5.34, "spin_orbit_coupling_included": true, "bare_ionisation_energy_eV": 6.37, "bare_electron_affinity_eV": -0.09}, "film": {"formula": "CdTe", "space_group": "F-43m", "lattice_lengths_A": [6.527, 6.527, 6.527], "face": "(111)B", "cells_in_the_ending": 4, "outer_planes_before_relaxing": "Cd, Te₄ at 2.8 Å", "on_the_relaxed_bare_face": "each element's outermost atom lies at a depth of 0.0 Å for Cd and 0.5 Å for Te", "note": "The lattice lengths are the unstrained crystal's, and the bare levels the strained film's.", "hse06_gap_eV": 1.29, "r2scan_rvv10_gap_without_spin_orbit_coupling_eV": 1.17, "spin_orbit_coupling_included": true, "bare_ionisation_energy_eV": 5.48, "bare_electron_affinity_eV": 4.19}, "fit": "8 cells of CdTe(111)B on 6 of BaSiO₃(001), with [10-1] along [100], in 152.9 Å² and 276 atoms; the film is strained by +4.6% and −1.0% in the plane and −1.4% along its normal", "values": {"valence_offset_eV": 2.26, "conduction_offset_eV": -2.91, "work_of_separation_J_per_m2": 0.57, "shortest_distance_across_A": 2.13, "interface_dipole_eV": 1.37, "alignment": "straddling (type I), with the lower conduction edge in CdTe and the higher valence edge in CdTe"}, "standard_errors": {}, "definitions": {"valence_offset_eV": "The film's valence edge less the substrate's.", "conduction_offset_eV": "The film's conduction edge less the substrate's.", "work_of_separation_J_per_m2": "The energy to part the interface into two relaxed slabs, with the film still strained.", "shortest_distance_across_A": "The shortest distance between an atom of the substrate and one of the film.", "interface_dipole_eV": "How far joining raises the film's levels against the substrate's, from where a common vacuum level puts them."}, "search": ["the learned potential PET-MAD, with D3's dispersion, relaxed 32 placings of 2 pairs of endings, and has a work of separation of 0.57 J/m² for this one", "BaSiO₃ ends, before relaxing and in one cell of its face, in O, Ba at 0.3 Å, SiO at 1.0 Å, O at 1.5 Å", "CdTe(111)B is made neutral by a partly filled outer plane, and ends, before relaxing and in 4 cells of its face, in Cd, Te₄ at 2.8 Å"], "other_endings": ["in the same DFT with CdTe ending in Te₃, Cd₄ at 0.9 Å, which ranks 0.48 J/m² behind: valence offset +0.83 eV, conduction offset −4.34 eV, dipole +0.39 eV and work of separation 0.20 J/m², with a bare ionisation energy of 5.93 eV for CdTe and Te–O nearest across (its joined cell's furthest atom, of Cd, moved 0.93 Å)"], "bonding": "shortest distance across 2.13 Å (Cd–O, the film's atom first); contacts within 1.17 times their covalent radii and 0.7 Å of both atoms' shortest: Cd–O 2.0 per nm² at 2.13–2.30 Å, Cd–Si 0.7 per nm² at 2.77 Å, Te–Ba 3.9 per nm² at 3.72–3.92 Å", "structure": {"cell_A": [[9.139, 0.0, 0.0], [0.0, 16.73, 0.0], [0.0, 0.0, 51.84]], "symbols": "O Ba O Si O O Si O Ba O O Ba O Si O O Si O Ba O O Ba O Si O O Si O Ba O O Ba O Si O O Si O Ba O O Ba O Si O O Si O Ba O O Ba O Si O O Si O Ba O O Ba O Si O O Si O Ba O O Ba O Si O O Si O Ba O O Ba O Si O O Si O Ba O O Ba O Si O O Si O Ba O O Ba O Si O O Si O Ba O O Ba O Si O O Si O Ba O O Ba O Si O O Si O Ba O O Ba O Si O O Si O Ba O O Ba O Si O O Si O Ba O O Ba O Si O O Si O Ba O O Ba O Si O O Si O Ba O O Ba O Si O O Si O Ba O Cd Cd Cd Te Te Te Te Cd Cd Cd Cd Te Te Te Te Cd Cd Cd Cd Te Te Te Te Cd Cd Cd Cd Te Te Te Te Cd Cd Cd Cd Te Te Te Te Cd Cd Cd Cd Te Te Te Te Cd Cd Cd Cd Te Te Te Te Cd Cd Cd Cd Te Te Te Te Cd Cd Cd Cd Te Te Te Te Cd Cd Cd Cd Te Te Te Te Cd Cd Cd Cd Te Te Te Te Cd Cd Cd Cd Te Te Te Te Cd", "substrate_atoms": 180, "positions_from_the_learned_potential_A": [[3.47, 2.27, 6.77], [1.26, 3.79, 7.06], [3.47, 5.15, 7.56], [3.77, 1.13, 7.83], [0.84, 1.17, 8.21], [3.13, 1.52, 9.34], [1.5, 1.66, 9.66], [1.21, 3.23, 9.85], [3.54, 4.53, 10.51], [1.16, 0.66, 10.86], [3.41, 3.43, 12.9], [1.05, 1.76, 13.22], [3.4, 0.45, 13.81], [3.1, 4.47, 14.07], [1.48, 4.36, 14.44], [3.76, 4.01, 15.53], [0.81, 3.89, 15.9], [1.11, 2.34, 16.16], [3.34, 1.03, 16.75], [1.13, 4.94, 17.07], [3.4, 2.09, 19.14], [1.26, 3.82, 19.45], [3.53, 5.11, 20.14], [3.8, 1.08, 20.32], [0.84, 1.15, 20.65], [3.12, 1.5, 21.79], [1.5, 1.66, 22.09], [1.22, 3.21, 22.29], [3.49, 4.48, 23.03], [1.1, 0.64, 23.27], [3.47, 7.85, 6.77], [1.26, 9.37, 7.06], [3.47, 10.73, 7.56], [3.77, 6.7, 7.83], [0.84, 6.75, 8.21], [3.13, 7.09, 9.34], [1.5, 7.23, 9.66], [1.21, 8.8, 9.85], [3.54, 10.11, 10.51], [1.16, 6.24, 10.86], [3.41, 9.01, 12.9], [1.05, 7.33, 13.22], [3.4, 6.02, 13.81], [3.1, 10.05, 14.07], [1.48, 9.93, 14.44], [3.76, 9.58, 15.53], [0.81, 9.47, 15.9], [1.11, 7.92, 16.16], [3.34, 6.61, 16.75], [1.13, 10.51, 17.07], [3.44, 7.68, 19.15], [1.27, 9.41, 19.48], [3.51, 10.72, 20.12], [3.77, 6.69, 20.35], [0.85, 6.83, 20.65], [3.13, 7.13, 21.81], [1.48, 7.22, 22.17], [1.19, 8.77, 22.41], [3.44, 10.24, 23.04], [1.15, 6.08, 23.22], [3.47, 13.42, 6.77], [1.26, 14.95, 7.06], [3.47, 16.31, 7.56], [3.77, 12.28, 7.83], [0.84, 12.33, 8.21], [3.13, 12.67, 9.34], [1.5, 12.81, 9.66], [1.21, 14.38, 9.85], [3.54, 15.69, 10.51], [1.16, 11.82, 10.86], [3.41, 14.58, 12.9], [1.05, 12.91, 13.22], [3.4, 11.6, 13.81], [3.1, 15.62, 14.07], [1.48, 15.51, 14.44], [3.76, 15.16, 15.53], [0.81, 15.05, 15.9], [1.11, 13.49, 16.16], [3.34, 12.19, 16.75], [1.13, 16.09, 17.07], [3.44, 13.28, 19.07], [1.27, 15.01, 19.45], [3.53, 16.25, 20.1], [3.8, 12.29, 20.27], [0.88, 12.47, 20.55], [3.16, 12.81, 21.71], [1.51, 12.86, 22.06], [1.19, 14.39, 22.36], [3.64, 15.61, 23.02], [1.21, 11.67, 23.06], [8.04, 2.27, 6.77], [5.83, 3.79, 7.06], [8.04, 5.15, 7.56], [8.34, 1.13, 7.83], [5.41, 1.17, 8.21], [7.7, 1.52, 9.34], [6.07, 1.66, 9.66], [5.77, 3.23, 9.85], [8.11, 4.53, 10.51], [5.73, 0.66, 10.86], [7.98, 3.43, 12.9], [5.62, 1.76, 13.22], [7.97, 0.45, 13.81], [7.67, 4.47, 14.07], [6.05, 4.36, 14.44], [8.33, 4.01, 15.53], [5.38, 3.89, 15.9], [5.68, 2.34, 16.16], [7.91, 1.03, 16.75], [5.7, 4.94, 17.07], [8.06, 2.1, 19.12], [5.84, 3.81, 19.47], [8.05, 5.12, 20.17], [8.34, 1.09, 20.32], [5.42, 1.29, 20.6], [7.7, 1.62, 21.76], [6.06, 1.65, 22.12], [5.73, 3.19, 22.39], [8.16, 4.48, 23.04], [5.75, 0.46, 23.13], [8.04, 7.85, 6.77], [5.83, 9.37, 7.06], [8.04, 10.73, 7.56], [8.34, 6.7, 7.83], [5.41, 6.75, 8.21], [7.7, 7.09, 9.34], [6.07, 7.23, 9.66], [5.77, 8.8, 9.85], [8.11, 10.11, 10.51], [5.73, 6.24, 10.86], [7.98, 9.01, 12.9], [5.62, 7.33, 13.22], [7.97, 6.02, 13.81], [7.67, 10.05, 14.07], [6.05, 9.93, 14.44], [8.33, 9.58, 15.53], [5.38, 9.47, 15.9], [5.68, 7.92, 16.16], [7.91, 6.61, 16.75], [5.7, 10.51, 17.07], [8.01, 7.68, 19.12], [5.85, 9.46, 19.45], [8.09, 10.72, 20.07], [8.37, 6.69, 20.33], [5.4, 6.89, 20.68], [7.69, 7.2, 21.76], [6.09, 7.2, 22.14], [5.71, 8.64, 22.74], [8.2, 10.19, 23.11], [5.79, 6.07, 23.26], [8.04, 13.42, 6.77], [5.83, 14.95, 7.06], [8.04, 16.31, 7.56], [8.34, 12.28, 7.83], [5.41, 12.33, 8.21], [7.7, 12.67, 9.34], [6.07, 12.81, 9.66], [5.77, 14.38, 9.85], [8.11, 15.69, 10.51], [5.73, 11.82, 10.86], [7.98, 14.58, 12.9], [5.62, 12.91, 13.22], [7.97, 11.6, 13.81], [7.67, 15.62, 14.07], [6.05, 15.51, 14.44], [8.33, 15.16, 15.53], [5.38, 15.05, 15.9], [5.68, 13.49, 16.16], [7.91, 12.19, 16.75], [5.7, 16.09, 17.07], [8.02, 13.29, 19.07], [5.83, 14.97, 19.42], [8.01, 16.26, 20.13], [8.39, 12.29, 20.26], [5.44, 12.45, 20.53], [7.73, 12.78, 21.71], [6.09, 12.73, 22.05], [5.75, 14.25, 22.45], [8.0, 15.58, 22.96], [5.81, 11.48, 22.97], [5.27, 3.63, 45.05], [7.71, 8.16, 45.06], [1.03, 3.63, 45.05], [7.72, 5.21, 45.02], [1.11, 9.26, 45.03], [3.15, 5.39, 45.07], [5.18, 9.26, 45.03], [7.72, 5.3, 42.16], [0.88, 9.47, 42.21], [3.15, 5.32, 42.23], [5.43, 9.47, 42.21], [0.87, 6.75, 41.3], [3.15, 10.93, 41.3], [5.44, 6.75, 41.3], [7.72, 10.93, 41.3], [0.87, 6.7, 38.47], [3.15, 10.88, 38.47], [5.44, 6.7, 38.47], [7.72, 10.88, 38.47], [3.15, 8.14, 37.59], [5.44, 12.32, 37.59], [7.72, 8.14, 37.59], [5.44, 3.96, 37.59], [3.15, 8.09, 34.76], [5.44, 12.27, 34.76], [7.72, 8.09, 34.76], [5.44, 3.91, 34.76], [5.44, 9.54, 33.87], [3.15, 5.35, 33.87], [0.87, 9.54, 33.87], [7.72, 5.35, 33.87], [5.44, 9.48, 31.04], [3.15, 5.3, 31.04], [0.87, 9.48, 31.04], [7.72, 5.3, 31.04], [7.71, 10.94, 30.18], [5.43, 6.76, 30.31], [3.15, 10.94, 30.16], [0.87, 6.74, 30.0], [7.62, 11.24, 27.36], [5.44, 6.65, 27.57], [3.07, 11.28, 27.34], [0.92, 6.77, 27.08], [0.75, 12.47, 26.25], [7.69, 8.32, 26.48], [5.35, 12.42, 26.15], [3.25, 8.32, 26.38], [5.51, 7.65, 24.81], [0.7, 12.0, 45.05], [3.14, 16.52, 45.06], [5.6, 11.99, 45.05], [3.15, 13.58, 45.02], [5.68, 0.9, 45.03], [7.72, 13.75, 45.07], [0.61, 0.9, 45.03], [3.15, 13.66, 42.16], [5.45, 1.11, 42.21], [7.72, 13.68, 42.23], [0.86, 1.11, 42.21], [5.44, 15.11, 41.3], [7.72, 2.56, 41.3], [0.87, 15.11, 41.3], [3.15, 2.56, 41.3], [5.44, 15.06, 38.47], [7.72, 2.51, 38.47], [0.87, 15.06, 38.47], [3.15, 2.51, 38.47], [7.72, 16.51, 37.59], [0.87, 3.96, 37.59], [3.15, 16.51, 37.59], [0.87, 12.32, 37.59], [7.72, 16.45, 34.76], [0.87, 3.91, 34.76], [3.15, 16.45, 34.76], [0.87, 12.27, 34.76], [0.87, 1.17, 33.87], [7.72, 13.72, 33.87], [5.44, 1.17, 33.87], [3.15, 13.72, 33.87], [0.87, 1.12, 31.04], [7.72, 13.67, 31.04], [5.44, 1.12, 31.04], [3.15, 13.67, 31.04], [3.15, 2.59, 30.21], [0.87, 15.13, 30.24], [7.71, 2.59, 30.19], [5.44, 15.13, 30.16], [3.3, 2.65, 27.41], [0.84, 15.01, 27.44], [7.6, 2.65, 27.38], [5.46, 14.92, 27.35], [5.44, 4.12, 26.29], [3.17, 16.59, 26.55], [0.87, 3.88, 26.29], [7.76, 16.63, 26.45], [0.95, 1.16, 25.32]], "relaxed_positions_A": [[3.47, 2.27, 6.77], [1.26, 3.79, 7.06], [3.47, 5.15, 7.56], [3.77, 1.13, 7.83], [0.84, 1.17, 8.21], [3.13, 1.52, 9.34], [1.5, 1.66, 9.66], [1.21, 3.23, 9.85], [3.54, 4.53, 10.51], [1.16, 0.66, 10.86], [3.41, 3.43, 12.9], [1.05, 1.76, 13.22], [3.4, 0.45, 13.81], [3.1, 4.47, 14.07], [1.48, 4.36, 14.44], [3.76, 4.01, 15.53], [0.81, 3.89, 15.9], [1.11, 2.34, 16.16], [3.34, 1.03, 16.75], [1.13, 4.94, 17.07], [3.41, 2.1, 19.14], [1.26, 3.82, 19.45], [3.53, 5.11, 20.15], [3.8, 1.08, 20.31], [0.84, 1.15, 20.65], [3.13, 1.5, 21.79], [1.5, 1.65, 22.08], [1.21, 3.21, 22.3], [3.49, 4.49, 23.02], [1.11, 0.63, 23.26], [3.47, 7.85, 6.77], [1.26, 9.37, 7.06], [3.47, 10.73, 7.56], [3.77, 6.7, 7.83], [0.84, 6.75, 8.21], [3.13, 7.09, 9.34], [1.5, 7.23, 9.66], [1.21, 8.8, 9.85], [3.54, 10.11, 10.51], [1.16, 6.24, 10.86], [3.41, 9.01, 12.9], [1.05, 7.33, 13.22], [3.4, 6.02, 13.81], [3.1, 10.05, 14.07], [1.48, 9.93, 14.44], [3.76, 9.58, 15.53], [0.81, 9.47, 15.9], [1.11, 7.92, 16.16], [3.34, 6.61, 16.75], [1.13, 10.51, 17.07], [3.45, 7.69, 19.15], [1.27, 9.41, 19.47], [3.51, 10.71, 20.11], [3.77, 6.69, 20.35], [0.86, 6.83, 20.65], [3.13, 7.14, 21.82], [1.49, 7.22, 22.17], [1.19, 8.78, 22.4], [3.45, 10.23, 23.0], [1.15, 6.08, 23.22], [3.47, 13.42, 6.77], [1.26, 14.95, 7.06], [3.47, 16.31, 7.56], [3.77, 12.28, 7.83], [0.84, 12.33, 8.21], [3.13, 12.67, 9.34], [1.5, 12.81, 9.66], [1.21, 14.38, 9.85], [3.54, 15.69, 10.51], [1.16, 11.82, 10.86], [3.41, 14.58, 12.9], [1.05, 12.91, 13.22], [3.4, 11.6, 13.81], [3.1, 15.62, 14.07], [1.48, 15.51, 14.44], [3.76, 15.16, 15.53], [0.81, 15.05, 15.9], [1.11, 13.49, 16.16], [3.34, 12.19, 16.75], [1.13, 16.09, 17.07], [3.44, 13.28, 19.07], [1.27, 15.0, 19.44], [3.53, 16.25, 20.1], [3.8, 12.29, 20.26], [0.88, 12.46, 20.55], [3.16, 12.8, 21.71], [1.51, 12.85, 22.05], [1.2, 14.4, 22.34], [3.63, 15.6, 22.99], [1.21, 11.67, 23.06], [8.04, 2.27, 6.77], [5.83, 3.79, 7.06], [8.04, 5.15, 7.56], [8.34, 1.13, 7.83], [5.41, 1.17, 8.21], [7.7, 1.52, 9.34], [6.07, 1.66, 9.66], [5.77, 3.23, 9.85], [8.11, 4.53, 10.51], [5.73, 0.66, 10.86], [7.98, 3.43, 12.9], [5.62, 1.76, 13.22], [7.97, 0.45, 13.81], [7.67, 4.47, 14.07], [6.05, 4.36, 14.44], [8.33, 4.01, 15.53], [5.38, 3.89, 15.9], [5.68, 2.34, 16.16], [7.91, 1.03, 16.75], [5.7, 4.94, 17.07], [8.06, 2.11, 19.12], [5.84, 3.8, 19.46], [8.06, 5.12, 20.17], [8.35, 1.09, 20.32], [5.42, 1.28, 20.6], [7.7, 1.61, 21.76], [6.06, 1.65, 22.12], [5.74, 3.2, 22.38], [8.15, 4.48, 23.02], [5.75, 0.47, 23.13], [8.04, 7.85, 6.77], [5.83, 9.37, 7.06], [8.04, 10.73, 7.56], [8.34, 6.7, 7.83], [5.41, 6.75, 8.21], [7.7, 7.09, 9.34], [6.07, 7.23, 9.66], [5.77, 8.8, 9.85], [8.11, 10.11, 10.51], [5.73, 6.24, 10.86], [7.98, 9.01, 12.9], [5.62, 7.33, 13.22], [7.97, 6.02, 13.81], [7.67, 10.05, 14.07], [6.05, 9.93, 14.44], [8.33, 9.58, 15.53], [5.38, 9.47, 15.9], [5.68, 7.92, 16.16], [7.91, 6.61, 16.75], [5.7, 10.51, 17.07], [8.02, 7.68, 19.13], [5.85, 9.45, 19.44], [8.09, 10.72, 20.07], [8.38, 6.68, 20.32], [5.41, 6.89, 20.68], [7.7, 7.2, 21.77], [6.09, 7.2, 22.14], [5.72, 8.65, 22.73], [8.2, 10.19, 23.08], [5.79, 6.08, 23.26], [8.04, 13.42, 6.77], [5.83, 14.95, 7.06], [8.04, 16.31, 7.56], [8.34, 12.28, 7.83], [5.41, 12.33, 8.21], [7.7, 12.67, 9.34], [6.07, 12.81, 9.66], [5.77, 14.38, 9.85], [8.11, 15.69, 10.51], [5.73, 11.82, 10.86], [7.98, 14.58, 12.9], [5.62, 12.91, 13.22], [7.97, 11.6, 13.81], [7.67, 15.62, 14.07], [6.05, 15.51, 14.44], [8.33, 15.16, 15.53], [5.38, 15.05, 15.9], [5.68, 13.49, 16.16], [7.91, 12.19, 16.75], [5.7, 16.09, 17.07], [8.03, 13.29, 19.07], [5.83, 14.96, 19.41], [8.02, 16.26, 20.12], [8.39, 12.29, 20.26], [5.44, 12.44, 20.52], [7.73, 12.77, 21.71], [6.09, 12.73, 22.04], [5.75, 14.25, 22.43], [8.0, 15.57, 22.91], [5.8, 11.49, 22.97], [5.27, 3.63, 45.06], [7.71, 8.15, 45.07], [1.02, 3.62, 45.06], [7.72, 5.21, 45.03], [1.11, 9.26, 45.05], [3.14, 5.38, 45.08], [5.18, 9.26, 45.05], [7.72, 5.29, 42.17], [0.88, 9.47, 42.22], [3.15, 5.31, 42.24], [5.43, 9.47, 42.22], [0.87, 6.74, 41.32], [3.15, 10.92, 41.32], [5.43, 6.74, 41.32], [7.72, 10.92, 41.32], [0.86, 6.69, 38.49], [3.15, 10.87, 38.49], [5.43, 6.69, 38.49], [7.72, 10.87, 38.49], [3.15, 8.14, 37.6], [5.43, 12.32, 37.6], [7.72, 8.14, 37.6], [5.43, 3.95, 37.6], [3.15, 8.08, 34.77], [5.43, 12.27, 34.77], [7.72, 8.08, 34.77], [5.43, 3.9, 34.77], [5.43, 9.53, 33.89], [3.15, 5.35, 33.89], [0.87, 9.53, 33.89], [7.72, 5.35, 33.89], [5.43, 9.48, 31.06], [3.15, 5.3, 31.06], [0.86, 9.48, 31.06], [7.72, 5.3, 31.06], [7.71, 10.94, 30.19], [5.43, 6.76, 30.32], [3.15, 10.94, 30.17], [0.87, 6.74, 30.0], [7.63, 11.23, 27.38], [5.46, 6.63, 27.58], [3.08, 11.27, 27.36], [0.92, 6.75, 27.07], [0.77, 12.47, 26.28], [7.7, 8.3, 26.48], [5.36, 12.42, 26.17], [3.26, 8.3, 26.4], [5.5, 7.66, 24.8], [0.7, 11.99, 45.06], [3.14, 16.52, 45.07], [5.59, 11.99, 45.06], [3.15, 13.57, 45.03], [5.68, 0.89, 45.05], [7.71, 13.75, 45.08], [0.61, 0.89, 45.05], [3.15, 13.66, 42.17], [5.45, 1.1, 42.22], [7.72, 13.68, 42.24], [0.86, 1.1, 42.22], [5.43, 15.11, 41.32], [7.72, 2.56, 41.32], [0.87, 15.11, 41.32], [3.15, 2.56, 41.32], [5.43, 15.06, 38.49], [7.72, 2.51, 38.49], [0.86, 15.06, 38.49], [3.15, 2.51, 38.49], [7.72, 16.5, 37.6], [0.87, 3.95, 37.6], [3.15, 16.5, 37.6], [0.87, 12.32, 37.6], [7.72, 16.45, 34.77], [0.86, 3.9, 34.77], [3.15, 16.45, 34.77], [0.86, 12.27, 34.77], [0.87, 1.17, 33.89], [7.72, 13.71, 33.89], [5.43, 1.17, 33.89], [3.15, 13.71, 33.89], [0.86, 1.11, 31.06], [7.72, 13.66, 31.06], [5.43, 1.11, 31.06], [3.15, 13.66, 31.06], [3.15, 2.58, 30.23], [0.87, 15.12, 30.26], [7.71, 2.58, 30.22], [5.44, 15.13, 30.16], [3.31, 2.64, 27.44], [0.85, 15.02, 27.45], [7.62, 2.65, 27.41], [5.46, 14.93, 27.35], [5.45, 4.09, 26.3], [3.17, 16.59, 26.57], [0.89, 3.87, 26.32], [7.76, 16.63, 26.48], [0.94, 1.17, 25.31]], "largest_force_eV_per_A": 0.056}, "notes_on_the_results": {"warnings": ["CdTe's bare levels, and so the dipole, are those of its partly filled plane, and may be far from a real surface's. So may the line-up, where the crystals hardly bond.", "The joined cell has rearranged, moving an atom of Cd in CdTe by 3.2 Å, and another search could end elsewhere.", "Alone, the slab of CdTe has rearranged, moving an atom of Cd by 3.5 Å. Its bare levels are that slab's, and the work is measured against it."]}, "run_times": ["structure search with the learned potential PET-MAD and D3 (276 atoms): 1,369 s on 16 vCPUs (AMD EPYC).", "r²SCAN+rVV10 potentials and edges of a bulk crystal in our DFT code, 2 runs (2 to 20 atoms): 4 to 14 s each on 16 vCPUs (AMD EPYC).", "HSE06 band edges of a bulk crystal in our DFT code, 2 runs (2 to 20 atoms): 9 to 12 s each on 16 vCPUs (AMD EPYC).", "r²SCAN+rVV10 relaxation of a slab in our DFT code, 5 runs (96 to 276 atoms): 184 to 3,627 s each on 16 vCPUs (AMD EPYC).", "r²SCAN+rVV10 single point of a slab in our DFT code, 5 runs (96 to 276 atoms): 102 to 878 s each on 16 vCPUs (AMD EPYC, Intel Xeon)."]}